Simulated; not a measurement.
{"property": "local vibrational modes of a defect", "host": "orthorhombic Si₂N₂O", "formula": "Si2N2O", "defect": "B on a site of Si paired with a vacancy of N", "symbol": "B_Si–v_N", "charge": "0", "space_group_of_the_host": "Cmc2_1", "series": ["Local modes of B on a site of Si paired with another defect, in orthorhombic Si₂N₂O", "Local modes of B_Si–v_N in orthorhombic Si₂N₂O, by charge", "Local modes of B_Si–v_N(0) across hosts"], "method": "Every value is calculated by DFT, and not measured, in the plane-wave PAW program VASP 6.6.1, and is in the meta-GGA r²SCAN unless it's under another method's name. The cell has 80 sites, on the lattice of r²SCAN in our DFT code, with one mean-value k-point, a cutoff of 500 eV and the PAW files B_GW, N_GW_new, O_GW_new and Si. Each run began with a rough one in PBEsol. The form and spin that it starts from were the lowest at this charge in HSE06, in a search of many sites, shapes and spins in our DFT code, on an earlier build, in which this charge is stable for some Fermi levels. That leaves out states whose carrier spreads into the host's bands. Such a search misses a lower form in about 4% of cases. r²SCAN relaxed that start, and moved the light atom (B#1) by ±0.02 Å along three axes. The other force constants began as the perfect supercell's in r²SCAN, with guessed springs for new bonds. Those that a local mode needs were then calculated, by further moves along it, until at least 95% of it lay along calculated moves. That analysis is by our own code. To compare methods, the screened hybrid HSE06 and the GGAs PBEsol and RPBE were each set to relax the defect in that cell, and to move it there along the highest of those modes, up to three (only the highest of a degenerate set), allowing for a small change in their shape. All keep that one lattice. Each method's own would change its values. There is no dispersion term, spin–orbit coupling, temperature or zero-point expansion of the lattice.", "lab_check": "For modes of heavier atoms, r²SCAN passed a check against 45 measured lines in semiconductors, with none in an oxide. It found no mode for one. Its harmonic values of the rest were 2.0% off on average and 9% at worst, and its changes between defects in one host were 8% off, with the right sign in 269 of the 270 that were over 3%. HSE06 was about 2% off, and PBEsol and RPBE 3 to 4% too low. Over both H and heavier atoms, 45 isotope shifts were 4.6% off. Most of the measured lines were read in abstracts, reviews and tables, and no mode in a gap of the host's bands was among them.", "known_error": "In 95 defects in oxides, nitrides and other crystals with wide gaps, a cell of about twice this size changed local modes by 0.5% on average and 2.6% at most, but for one that relaxed otherwise. A 2×2×2 k-mesh changed those of about 120 defects by 0.2% on average and 3% at most. Harder PAW files at 950 eV changed 115 defects' modes by 0.5% on average and 7% at most. Moving every atom changed three defects' by at most 0.2%. A mode near a band's edge can count as local in one cell and not in another, and one can be missed if it's weakly localised, above all in a gap, or if it lies mostly on a displaced neighbour. Under 1,000 cm⁻¹ HSE06's values, which come from its forces, are now and then rough. ", "definitions": "A local mode here lies outside the perfect crystal's phonon bands (over 1% above their top, or in a gap and 2.5% clear of them), and has at least 30% of its kinetic energy on the light atoms and their neighbours. The defect's other atoms may have modes of their own, which are given apart, and only where they were calculated and lie over 2% above the bands. The point group is that of the atoms within about 3 Å of the defect, to 0.05 Å. Modes that it makes degenerate are given as one, at their mean, since the cell's shape and its k-points can split them, and can lower the point group too. Wavenumbers are harmonic unless they're called anharmonic, and are for each element's commonest isotope. Whether a mode shows in infrared absorption or Raman scattering isn't calculated. A light atom's force constants and own wavenumbers are with every other atom held, along its three principal axes, and aren't lines of a spectrum. Its quartiles are those of the wavenumbers among which its kinetic energy along that axis is shared once all atoms move. Inside the host's bands these are rough, since they rest mostly on the perfect crystal's force constants, and are no sharp lines. A small v is a vacancy.", "structure_in_r²SCAN": {"shape": "One B lies 0.57 Å from a 4-fold site of Si, with 1 O at 1.38 Å and 2 N at 1.47 to 1.49 Å. A 3-fold site of N is empty, 2.29 Å from the B.", "point_group": "C1", "atoms_Å": {"B#1": "0.000 0.000 0.000", "O#2": "1.162 0.625 0.412", "N#3": "-0.632 -0.996 0.869", "N#4": "-0.547 0.203 -1.373", "Si#5": "-1.597 -2.286 0.196", "Si#6": "2.789 0.423 0.211"}, "largest_force_left_eV/Å": 0.003}, "electrons_in_r²SCAN": {"net_spin_μB": 0, "least_gap_within_one_spin_at_the_k_point_eV": 5.21, "energies_of_other_net_spins_above_it_unrelaxed_eV": {"2 μB": 4.65}}, "top_of_the_host's_phonon_bands_in_r²SCAN": "1209 cm⁻¹, from the force constants of a perfect cell of 160 sites. Those lack the long-range field of the longest longitudinal optical waves, which may lie higher, or in a gap. Without that field a gap among the optical bands can also close, and a mode in it then isn't listed.", "local_modes": [{"r²SCAN_wavenumber_cm⁻¹": 1241, "degeneracy": 1, "lies": "3% above the host's phonon bands, but so near them that the longest longitudinal optical waves, which the cell lacks, may reach it", "motion": "It mainly stretches O#2–B#1.", "shares_of_its_kinetic_energy": {"B#1": 0.49, "O#2": 0.24, "N#3": 0.03}, "moves_for_a_longest_of_1": {"B#1": "-0.82 -0.53 -0.19", "O#2": "0.53 0.20 0.12", "N#3": "0.15 0.18 -0.04", "N#4": "0.06 0.04 0.05", "Si#5": "0.06 0.02 0.00"}, "changes_of_bonds_with_those_moves": {"B#1–O#2": 1.56, "B#1–N#3": -0.81, "B#1–N#4": -0.47}, "isotopes_in_r²SCAN": [{"change": "¹⁰B in place of ¹¹B at B#1", "wavenumber_cm⁻¹": 1273, "shift_cm⁻¹": 32.2}, {"change": "¹⁸O in place of ¹⁶O at O#2", "wavenumber_cm⁻¹": 1226, "shift_cm⁻¹": -14.7}], "by_method_cm⁻¹": {"r²SCAN": 1241, "HSE06": 1265, "PBEsol": 1239, "RPBE": 1218}, "methods'_range_as_%_of_their_mean": 3.8}, {"r²SCAN_wavenumber_cm⁻¹": 791, "degeneracy": 1, "lies": "in the gap between the host's phonon bands, from 768 to 890 cm⁻¹, but so near them that the longest longitudinal optical waves, which the cell lacks, may reach it", "motion": "It's mostly a motion of other atoms, with under a tenth of its kinetic energy on B#1.", "shares_of_its_kinetic_energy": {"Si#6": 0.25, "O#2": 0.22, "N#3": 0.1, "Si#5": 0.1, "B#1": 0.09, "N#4": 0.07}, "moves_for_a_longest_of_1": {"B#1": "-0.61 -0.47 -0.19", "O#2": "-0.94 0.29 0.18", "N#3": "-0.36 -0.61 -0.03", "N#4": "0.02 -0.10 -0.59", "Si#5": "0.33 0.37 0.04", "Si#6": "0.79 -0.08 -0.09"}, "changes_of_bonds_with_those_moves": {"B#1–O#2": 0.17, "B#1–N#4": 0.19}, "isotopes_in_r²SCAN": [{"change": "¹⁰B in place of ¹¹B at B#1", "wavenumber_cm⁻¹": 795, "shift_cm⁻¹": 3.3}], "by_method_cm⁻¹": {"r²SCAN": 791, "HSE06": 795, "PBEsol": 781, "RPBE": 777}, "methods'_range_as_%_of_their_mean": 2.4}], "light_atoms_in_r²SCAN": [{"atom": "B#1", "neighbours_Å": {"O#2": 1.382, "N#3": 1.466, "N#4": 1.492}, "principal_axes": [{"axis": "0.82 0.51 0.27", "force_constant_eV/Å²": 43.4, "own_wavenumber_cm⁻¹": 1036, "quartiles_cm⁻¹": [790, 1180, 1240]}, {"axis": "-0.02 -0.44 0.90", "force_constant_eV/Å²": 35.7, "own_wavenumber_cm⁻¹": 939, "quartiles_cm⁻¹": [730, 1020, 1150]}, {"axis": "-0.58 0.74 0.35", "force_constant_eV/Å²": 16.1, "own_wavenumber_cm⁻¹": 632, "quartiles_cm⁻¹": [580, 650, 680]}]}], "bonds_by_method_Å": {"B#1–O#2": {"r²SCAN": 1.382, "HSE06": 1.378, "PBEsol": 1.385, "RPBE": 1.393}}, "host_crystal": {"primitive_cell_Å": ["0.0000 0.0000 4.8559", "4.4423 2.7505 0.0000", "-4.4423 2.7505 0.0000"], "supercell_matrices": {"80 sites": [[0, 2, 0], [1, -1, -2], [-2, 1, 0]]}}, "run_times": ["r²SCAN relaxation, force constants and local modes, in VASP, in the small cell (79 atoms): 2,953 s on 16 vCPUs (Intel Xeon).", "HSE06 relaxation and displacements, in VASP, in the small cell (79 atoms): 1,254 s on 32 vCPUs (AMD EPYC).", "PBEsol relaxation and displacements, in VASP, in the small cell (79 atoms): 397 s on 16 vCPUs (AMD EPYC).", "RPBE relaxation and displacements, in VASP, in the small cell (79 atoms): 679 s on 16 vCPUs (AMD EPYC).", "r²SCAN single point at another spin, in VASP, in the small cell (79 atoms): 90 s on 16 vCPUs (AMD EPYC)."]}